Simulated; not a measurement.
{"formula": "Cm2Br3", "space_group": "C2/m", "property": "magnetic ground state among collinear orders", "method": {"name": "r²SCAN+rVV10", "program": "dft", "known_error": "On compounds of Ce, Yb and the actinides in our tests, it told rightly whether a magnet has a net moment or is an antiferromagnet in 29 of 41, and gave moments to 30 of 43 that have no magnetic order."}, "notes": ["The moments are spins alone, and a site's is that within a sphere whose radius is about 0.4 of its atom's shortest bond.", "A label such as Cm1 counts that element's sites, in the structure's order.", "The values with spin–orbit coupling rest on a further run, with no atom moved and the spins started along c. All the others leave it out.", "Nearly all the compounds of Cm from which the hull is built are copies of like elements' compounds, so a missing competing phase is likelier than usual."], "caution": "Some of these results are doubtful; see the notes after them.", "values": {"magnetic_order": "antiferromagnetic", "kind_of_order_is_decided_in_this_method": true, "net_moment_μB_per_formula_unit": 0.0, "site_moments_μB": {"Cm1": [6.99, -6.99], "Cm2": [6.85, -6.85]}, "with_spin_orbit": {"sizes_of_spin_moments_μB": {"Cm": {"from": 6.69, "to": 6.82}}}, "without_it_on_the_same_k_points": {"sizes_of_spin_moments_μB": {"Cm": {"from": 6.85, "to": 6.99}}}, "list_of_orders": [{"order": "the ground state's order (spins opposed in all of the Cm1–Cm1 pairs at 3.35 Å, none of the Cm1–Cm2 pairs at 3.82 Å, all of the Cm2–Cm2 pairs at 4.76 Å, all of the Cm1–Cm1 pairs at 5.39 Å and none of the Cm1–Cm2 pairs at 6.22 Å)", "energy_meV_per_magnetic_atom": -58}, {"order": "spins opposed in all of the Cm1–Cm1 pairs at 3.35 Å, none of the Cm1–Cm2 pairs at 3.82 Å, all of the Cm2–Cm2 pairs at 4.76 Å, none of the Cm1–Cm1 pairs at 5.39 Å and all of the Cm1–Cm2 pairs at 6.22 Å", "energy_meV_per_magnetic_atom": -58}, {"order": "spins opposed in all of the Cm1–Cm1 pairs at 3.35 Å, none of the Cm1–Cm2 pairs at 3.82 Å, none of the Cm2–Cm2 pairs at 4.76 Å, none of the Cm1–Cm1 pairs at 5.39 Å and all of the Cm1–Cm2 pairs at 6.22 Å", "energy_meV_per_magnetic_atom": -57}, {"order": "parallel spins", "energy_meV_per_magnetic_atom": 0}]}, "structure": {"cell": {"a": 16.273, "b": 3.979, "c": 10.764, "beta": 118.43}, "sites": [["Cm", "4i", 0.0827, 0, 0.4438], ["Cm", "4i", 0.3674, 0, 0.2128], ["Br", "4i", 0.1584, 0, 1.0135], ["Br", "4i", 0.271, 0, 0.381], ["Br", "4i", 0.4504, 0, 0.7794]], "relaxed_in": "r²SCAN+rVV10", "starting_structure": "a guess, made by putting other elements into another crystal's structure, with its cell estimated from like compounds, by learned potentials and a fit to DFT's volumes"}, "ground_state": {"method": "r²SCAN+rVV10", "program": "dft", "energy_above_hull_meV_per_atom": 35}, "notes_on_the_results": {"notes": ["By their coarse meshes of k-points, the list's energies can be several meV off.", "The crystal's relaxation moved far from the starting structure.", "The crystal's strongest bonds, judged by their lengths, formed layers before its relaxation, and now form a three-dimensional network.", "Spins are opposed in all of the Cm1–Cm1 pairs at 3.44 Å and in none of the Cm1–Cm2 pairs at 3.76 Å. The spins form alternating (1 0 −1) layers, 2.2 to 3.1 Å apart. The pairs that Br bridges at over 140° are Cm–Br–Cm at 6.21 Å (157°), all parallel.", "This is the lowest state found from 31 collinear starts. The list's distances and energies, per Cm, are from rougher runs with fewer k-points, on the structure relaxed from parallel spins. With the two compared states relaxed and with the full k-points, this state lies 65 meV per Cm below parallel spins. The list leaves out further states, from −57 up.", "At its size, the gap in r²SCAN+rVV10 is typically 20 to 40% too narrow, by our tests, and can be under half the real one."]}}